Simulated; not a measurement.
{"title": "Diffusion of In through ordered TiAlN₂, as an interstitial", "series": ["Guests in ordered TiAlN₂, between the sites", "In in conducting nitrides, between the sites"], "method": "Plane-wave PAW DFT in our DFT code, in a neutral periodic cell of the ideal crystal, of fixed size, at 0 K, with no zero-point energy or spin–orbit coupling. The learned potential PET-OMat-S 1.0 proposed starting structures, and gives none of the values. r²SCAN relaxed them with quicker settings: a 2×2×2 k-mesh, a smearing of 0.2 eV, coarser grids, larger cores for a host's late metals, and plane waves that fade out around 390 eV. r²SCAN's energies are single points at those structures, on a 6×6×6 mesh (interpolated from a coarser one) with that cutoff at 510 eV and a search for lower electronic and magnetic states, and are extrapolated from a smearing of 0.1 eV to none. PBEsol, RPBE and optB86b-vdW gave single points on the coarse mesh, with spin only where r²SCAN has moments and with those structures stretched to each one's own lattice, and take r²SCAN's correction for the mesh.", "search": "The potential found 65 forms and tried 216 paths between them. r²SCAN then made 41 relaxations, screened the saddles that could matter by single points, and made 16 climbing-image elastic bands, from bent starts. No saddle's vibrations were calculated. The search lets the guest push out a host atom that stays near, but adds no other defect to the ideal crystal. This is diffusion through the perfect lattice, while in a real film grain boundaries are often much faster.", "definitions": "The migration barrier is the highest saddle of the lowest path found on which the guest can travel without end, over the defect's lowest form. The highest saddle over the guest's own element is the solution energy plus the barrier. The guest comes from body-centred tetragonal In. A relaxation volume is by how much the defect would swell the crystal at a fixed shape (which the bulk modulus also assumes), and directions are on the conventional cell's three axes.", "known_errors": "Interstitials' barriers in compounds haven't been checked against measurements. In tests, a final mesh 1.6 times as dense moved 9 barriers by 0.01 eV on average (0.4% of their size, and 0.03 eV at most), and 21 vacancies' formation energies by 0.03 eV on average (1.4% of their size, and 0.13 eV at most). Cells of twice the size moved 14 barriers by 0.09 eV on average (3.0% of their size, and 0.39 eV at most), and 12 vacancies' formation energies by 0.07 eV on average (2.3% of their size, and 0.29 eV at most). VASP in our DFT code's place moved 7 barriers by 0.01 eV on average (0.3% of their size, and 0.02 eV at most), and 4 vacancies' formation energies by 0.01 eV on average (0.3% of their size, and 0.02 eV at most). The search can miss a lower path or form. Of 53 routes that a test searched again, twice as hard and with other potentials, 4 ended with a saddle or a resting form over 0.1 eV lower, and 2 with one that much higher, by up to 23% of the barrier. ", "host": {"name": "ordered TiAlN₂", "structure": "rock salt with its two metals in the γ-LiFeO₂ order, as a model of the random alloy", "space_group": "I4_1/amd (141)", "r²SCAN lattice constants, Å": [4.155, 4.155, 8.316], "r²SCAN bulk modulus, GPa": 278, "supercell": "128 sites, at least 11.75 Å from their images", "formation energy, eV per atom": {"r²SCAN": -1.56, "PBEsol": -1.51, "RPBE": -1.14, "optB86b-vdW": -1.54}, "r²SCAN mean Bader charges, e": {"Ti": 1.85, "Al": 2.54, "N": -2.19}}, "values": {"migration barrier, eV": {"r²SCAN": 3.16, "PBEsol": 2.87, "RPBE": 2.79, "optB86b-vdW": 2.87}, "solution energy, eV": {"r²SCAN": 12.82, "PBEsol": 12.45, "RPBE": 12.05, "optB86b-vdW": 12.39}, "highest saddle over the guest's own element, eV": {"r²SCAN": 15.98, "PBEsol": 15.33, "RPBE": 14.84, "optB86b-vdW": 15.27}, "directions": "That barrier is for travel in all three dimensions.", "agreement": "r²SCAN, PBEsol, RPBE and optB86b-vdW put the migration barrier from 2.79 to 3.16 eV, a spread of 12% of r²SCAN's value."}, "rates": {"about": "Each is log₁₀ of a rate in s⁻¹, as ν exp(−E/kT) with that functional's energy. ν is 3.2 THz, the frequency in a sine-shaped well of the limiting hop's r²SCAN height, length and mass. That leaves out the entropy and the number of equivalent hops, which can add two or more decades, and an error of 0.1 eV is 0.75 decades at 400 °C.", "one interstitial's passages over the highest saddle": {"100 °C": {"r²SCAN": -30.2, "PBEsol": -26.3, "RPBE": -25.2, "optB86b-vdW": -26.3}, "400 °C": {"r²SCAN": -11.2, "PBEsol": -9.0, "RPBE": -8.4, "optB86b-vdW": -9.0}, "800 °C": {"r²SCAN": -2.3, "PBEsol": -1.0, "RPBE": -0.6, "optB86b-vdW": -1.0}}}, "the lowest form, in r²SCAN": {"form": "The guest is on a site of Ti, 0.03 Å from its centre. An atom of Ti (3.0 Å from the guest) stands on a site of Al. An atom of Al (3.4 Å from the guest) lies off the sites, 1.77 Å from an atom of N.", "guest's nearest atoms' distances, Å": {"N": [2.15, 2.15, 2.16, 2.17, 2.24, 2.25]}, "guest's Bader charge, e": 1.73, "guest's Bader volume, Å³": 10.3, "guest's moment, μB": 0.01, "relaxation volume, Å³": 29.8, "atoms around the guest (x y z from it, Å)": "N -0.07 2.15 0.00; N -2.15 0.00 -0.11; N -0.03 -2.16 0.08; N 2.16 -0.18 -0.15; N -0.02 -0.09 2.23; N -0.05 -0.03 -2.25; Al 1.79 -0.40 -2.31; Al -2.10 -2.08 0.01; Al -0.04 -2.11 2.08; Al -2.13 2.07 -0.03; Ti 2.07 0.01 2.13; Al -2.12 -0.01 -2.10; Al 2.05 -2.17 0.00; Ti -2.11 0.03 2.14; Ti -0.07 2.11 2.15; Al 1.77 2.47 0.14; Ti -0.06 2.14 -2.18; Ti -0.10 -2.20 -2.15; Al 3.09 1.02 -1.05"}, "the highest saddle, in r²SCAN": {"on a hop in which": "the guest moves 2.36 Å, an atom of Al moves 1.82 Å and an atom of Al moves 1.82 Å", "guest's nearest atoms' distances, Å": {"N": [1.98, 1.98, 2.16, 2.16], "Al": [2.35, 2.35], "Ti": [2.42, 2.42]}, "guest's Bader charge, e": 0.77, "guest's Bader volume, Å³": 12.7, "guest's moment, μB": 0.0, "relaxation volume, Å³": 33.5, "atoms around the guest (x y z from it, Å)": "N -0.73 -1.39 1.21; N -0.73 1.38 -1.22; N 1.48 1.04 1.18; N 1.48 -1.04 -1.18; Al -1.03 1.55 1.44; Al -1.03 -1.55 -1.44; Ti 1.61 -1.23 1.31; Ti 1.61 1.23 -1.32; Ti -2.79 1.09 -1.08; Ti -2.79 -1.09 1.08; N -2.78 -1.06 -1.16; N -2.78 1.06 1.16; N -0.68 1.04 3.13; N -0.68 -1.05 -3.13; Ti -0.69 -1.08 3.20; Ti -0.69 1.08 -3.20; N -0.69 3.25 0.94; N -0.69 -3.25 -0.94; Al -0.69 3.24 -1.06; Al -0.69 -3.25 1.06"}, "path": {"about": "Energies here are r²SCAN's with the quicker settings, over form A, which is the lowest with the final ones. These hops can be repeated without end, and each round advances the guest by 2.08 Å along [1 0 0] on average.", "forms": {"A": {"energy, eV": 0.0, "form": "The guest is on a site of Ti, 0.03 Å from its centre. An atom of Ti (3.0 Å from the guest) stands on a site of Al. An atom of Al (3.4 Å from the guest) lies off the sites, 1.77 Å from an atom of N."}, "B": {"energy, eV": 1.38, "form": "The guest is on a site of Al, 0.4 Å from its centre. An atom of Al (2.3 Å from the guest) lies off the sites, 1.78 Å from an atom of N."}, "C": {"energy, eV": 0.56, "form": "The guest is on a site of Al, 0.05 Å from its centre. An atom of Al (3.4 Å from the guest) lies off the sites, 1.78 Å from an atom of N."}, "D": {"energy, eV": 1.7, "form": "The guest is on a site of Al, 0.03 Å from its centre. Empty or shared site: Al (2.9 Å from the guest). An atom of Al (3.1 Å from the guest) lies off the sites, 1.74 Å from an atom of N. An atom of Al (3.1 Å from the guest) lies off the sites, 1.72 Å from an atom of N."}}, "hops": [{"from": "B", "to": "C", "in which": "an atom of Al moves 2.0 Å", "top, eV": 1.89}, {"from": "C", "to": "D", "in which": "an atom of Al moves 1.09 Å", "top, eV": 1.87}, {"from": "D", "to": "C", "in which": "an atom of Al moves 1.09 Å", "top, eV": 1.87}, {"from": "C", "to": "B", "in which": "an atom of Al moves 2.0 Å", "top, eV": 1.89}, {"from": "B", "to": "B", "in which": "the guest moves 2.36 Å, an atom of Al moves 1.82 Å and an atom of Al moves 1.82 Å", "top, eV": 3.15}]}, "run_times": ["r²SCAN relaxation of the perfect supercell, in our DFT code (128 atoms): 61 s on 16 vCPUs (AMD EPYC).", "r²SCAN single points at the full cutoff, on the fine mesh with a search for lower electronic states, and on the coarse mesh, in our DFT code (128 atoms): 960 s on 16 vCPUs (AMD EPYC).", "single points in PBEsol, RPBE, optB86b-vdW, in our DFT code (128 atoms): 77 s on 8 vCPUs (AMD EPYC).", "relaxations of a reference crystal or molecule in each functional, in our DFT code, 10 runs (1 to 8 atoms): 6 to 107 s each on 8 vCPUs (AMD EPYC, Intel Xeon).", "a search for forms and paths with the learned potential PET-OMat-S 1.0, which only proposes structures, 2 runs (129 atoms): 4,107 to 5,041 s each on 8 vCPUs (AMD EPYC).", "a stretch of the search for the lowest path, which is many r²SCAN relaxations and elastic bands, in our DFT code (129 atoms): 422 s on one H100.", "r²SCAN single points at the full cutoff, on the fine mesh with a search for lower electronic states, and on the coarse mesh, in our DFT code, 2 runs (129 atoms): 72 to 97 s each on one H100.", "single points in PBEsol, RPBE, optB86b-vdW, in our DFT code (129 atoms): 34 s on one H100."]}